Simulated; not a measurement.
{"film": "amorphous In–Ga–Zn oxide (In:Ga:Zn = 2:1:1)", "defect": "one H in an oxygen vacancy", "series": "Single H atoms in oxygen vacancies in amorphous In–Ga–Zn oxide (In:Ga:Zn = 2:1:1), from site to site", "method": "Plane-wave PAW DFT in our DFT code, at the one k-point (¼, ¼, ¼) and at the film's own fixed lattice. r²SCAN found the structures, with the middle of a smooth cutoff at 330 eV in the searches and then at 540 eV. HSE06, DD-PBE0 and HISS are single points at those structures, at 510 eV. DD-PBE0 has 1/ε∞ = 0.267 of exact exchange, by the film's calculated ε∞, and HISS is a double range-separated hybrid. An even number of electrons was relaxed without spin, and then tested for a lower magnetic state in r²SCAN, but in the hybrids only at saddles with a narrow gap. \"HSE06, relaxed\" is no single point, but has each structure converged again in HSE06. At each charge DFT relaxed starting structures about the site, and for a full shell that stayed there a learned potential proposed more. The lowest form at the site was taken, which needn't be the lowest in the cell. Where hops were searched, it then settled, step by step, into any lower minimum that it reaches with its electrons kept, either over less than 0.2 eV or, if that minimum is no hop away, by a way no higher than its lowest hop. Values are for the settled form unless they say otherwise. Only forms with the H on metal were searched, and a hydroxyl beside trapped electrons may lie lower. Further electrons count as the defect's if a metal within 4.2 Å of the H has a good share of them, so their trap may be a new bond beside it. Some starts at −1 moved metals or an O by 1 to 3 Å to make room for one, and how fast such a form arises is unknown. The learned potential followed up only the first round of those starts, and only where that gave a new or lower form. A hop moves an O or H by over 1.5 Å to another site, or changes what an H is bonded to. It keeps any trapped electrons at every minimum and saddle on its way, and in r²SCAN has a barrier back of at least 0.15 eV. Its barrier is r²SCAN's highest saddle over the start, with no zero-point energy or correction for images. Where it has several, those within 0.1 eV of that one were tested too, and some lower ones, as where its prefactor is large. Its rate adds the waiting time over any of them that lengthens the wait by a quarter or more in some method. An untested one may still be the slowest. A rate is along that one way, and counts no time in any minimum but the start. A hop's end may fall further. A single hop may be undone, so these aren't the activation energies of diffusion. Climbing-image nudged elastic bands (NEBs) ran towards the likeliest neighbouring minima. A saddle was sought at each hump, and any that converged was relaxed down both sides, until saddles, or NEBs with no hump, joined the two ends, or a few rounds had run. The lowest hops found are given, with each sort of end in turn. Rates are from harmonic transition-state theory with quantum modes and no thermal expansion, times Skodje and Truhlar's tunnelling factor for a parabolic barrier. A prefactor is one saddle's rate divided by exp(−barrier/kT), so it includes the zero-point energy, which the barrier leaves out. Every method's rate has r²SCAN's prefactor, in which any other mode within 15 cm⁻¹ of zero counts as 15. The modes are the whole cell's, at the lower cutoff. Structures and charges are r²SCAN's. In, Ga and Zn count as bonded to O within 2.65, 2.35 and 2.5 Å, and to H within 2.45, 2.2 and 2.25. A bond to O is broken or made if it passes that by 0.15 Å on both sides. Coordinates are in Å from the O, the vacant site, the H or the middle of two H.", "film's_making": "The film is modelled by 8 cubic, periodic and stoichiometric cells of 171 atoms, with no surface and no hydrogen of their own. A learned potential cooled each from a melt, at 10 K/ps from 1,900 to 700 K, at no pressure. r²SCAN relaxed the cells to zero pressure, though a cube keeps a shear stress of about 1 GPa, and aged them: it put a vacancy (neutral, and +2) or a proton at each O, or a hydride beside each metal atom, relaxed, undid that and relaxed again, and kept any form that was over 0.04 eV lower with no O–O or metal–metal bond. A wider search can still find lower ones. A sputtered or ALD film isn't made so, and its structure may differ.", "known_errors": "At 34 sites r²SCAN's search was repeated with twice the effort and another seed. Of their 50 lowest barriers, 37 stayed within 0.05 eV. The rest moved by a median of 24%, and three several-fold, mostly as the defect began in another form. At the full cutoff and with opposite finite differences, 12 hops' r²SCAN prefactors moved by 0.08 of a decade (root mean square; 20%), but the harmonic approximation itself wasn't tested. Converged again in cells eight times as large, in r²SCAN at the lower cutoff, 61 barriers moved by 0.10 eV (root mean square; 12% of their mean), and most where the defect rearranges the film widely. Nine more had saddles whose filled level lay over r²SCAN's conduction edge or within 0.3 eV of it, and at least four of those ionised. Even with their electrons kept at the defect, the nine fell by 25% on average (17% in HSE06 at those structures), and two by over 75%. At the same structures, 31 r²SCAN barriers differed in VASP by 0.05 eV (root mean square; 6%). Against the RPA at the same structures, 36 barriers of defects with H were on average 12% lower in r²SCAN, and 7 to 8% in HSE06 and DD-PBE0, while HISS's scattered by 12%. For 24 of bare vacancies, the root mean square difference was 5% in HSE06 and DD-PBE0, 10% in r²SCAN and 14% in HISS.", "lab_check": "We found no measured barrier or rate that is known to be this defect's, so these values are unchecked. Models of films' anneals and transistors' drift that were built on like calculations have missed their tests against measurements.", "cell": {"atoms": "In36 Ga18 Zn18 O99", "side_Å": 13.0, "film's_density_g/cm³": 6.1}, "site": "cell 6, site 140 (InGaZn), an O that was chosen at random, apart from its cell's others", "charges": [{"charge": "+1", "start": {"vacant_O_site_in_the_perfect_film": {"its_metals_(and_how_many_O_each_has)": "Ga at 1.80 Å (4 O), Zn at 2.07 Å (5 O), In at 2.12 Å (5 O)", "Bader_charge_e": -1.29, "electron's_potential_energy_over_the_mean_at_O_eV": 0.2}, "hydrogen_is": "H on metal", "hydrogen": [{"nearest_O_Å": 2.818, "its_metals": "Ga at 1.60 Å (3 O), In at 2.21 Å (4 O)", "Bader_charge_e": -0.43}]}, "search": "36 relaxations at neighbouring places, 22 NEBs and 29 saddles", "ionising": "It can give electrons to the conduction band, as it becomes a hydroxyl. In r²SCAN the lowest such way found has its top 2.78 eV over the start. That is only an upper bound, and has no rate, since the band lies well over its true edge at this k-point.", "hops": [{"hop": "from H on metal to a hydroxyl", "saddles_on_the_way": 1, "H_moves_Å": [1.16], "film's_change": {"furthest_move": "O by 0.84 Å", "move_over_0.5_Å": "3 O", "bonds_broken": "1 In–O and 1 Zn–O", "bonds_made": "1 In–O"}, "saddle": {"its_unstable_mode_moves_most": "H", "hydrogen": [{"nearest_O_Å": 1.417, "next_O_Å": 2.63, "between_those_O_Å": 3.06, "nearest_O's_metals": "Ga at 1.87 Å (4 O), Zn at 1.92 Å (4 O), In at 2.60 Å (6 O)", "its_metals": "Ga at 1.78 Å (3 O)", "Bader_charge_e": 0.03}], "atoms_within_3.5_Å_of_the_moving_H_xyz": "H 0.00 0.00 0.00; O -1.19 -0.70 -0.33; Ga 1.28 0.93 -0.81; Zn -2.32 0.83 -0.08; O 0.97 -0.18 -2.44; Ga -1.09 -2.37 0.50; In 1.44 0.74 2.24; In -0.41 -1.79 -2.56; O 1.08 2.67 -1.45; O 0.00 -2.59 1.94; O -0.33 -3.20 -0.95; O 3.11 0.62 -1.23; O -2.03 2.71 -0.70; O -0.29 1.42 3.17", "imaginary_wavenumber_cm⁻¹": 1202}, "end": {"hydrogen_is": "a hydroxyl", "hydrogen": [{"nearest_O_Å": 0.988, "next_O_Å": 2.73, "between_those_O_Å": 3.08, "nearest_O's_metals": "Ga at 1.90 Å (4 O), Zn at 1.96 Å (4 O)", "Bader_charge_e": 0.51}], "trapped_electrons": {"of_the_highest_filled_level": "Ga with 3 O has 19% (and gains 0.75 e), In with 4 O has 11% (and gains 0.40 e)", "closest_of_those_metals": "Ga–In at 2.77 Å, against 3.21 in the perfect film"}}, "end_over_the_start_eV": {"r²SCAN": 0.58, "HSE06": 0.62, "DD-PBE0": 0.65, "HISS": 0.87}, "barrier_eV": {"r²SCAN": 1.29, "HSE06": 1.38, "DD-PBE0": 1.41, "HISS": 1.64, "HSE06, relaxed": 1.38}, "barrier's_range_across_methods": {"eV": 0.36, "percent_of_their_mean": 25}, "zero-point_change_eV": -0.1, "rates": {"100 °C": {"prefactor_THz": 1700.0, "log10_of_the_rate_per_second": {"r²SCAN": -2.2, "HSE06": -3.4, "DD-PBE0": -3.9, "HISS": -7.0, "HSE06, relaxed": -3.4}, "range_in_decades": 4.8, "H's_rate_over_D's": 3.6}, "250 °C": {"prefactor_THz": 550.0, "log10_of_the_rate_per_second": {"r²SCAN": 2.3, "HSE06": 1.5, "DD-PBE0": 1.1, "HISS": -1.1, "HSE06, relaxed": 1.4}, "range_in_decades": 3.4, "H's_rate_over_D's": 2.2}, "400 °C": {"prefactor_THz": 350.0, "log10_of_the_rate_per_second": {"r²SCAN": 4.9, "HSE06": 4.2, "DD-PBE0": 4.0, "HISS": 2.2, "HSE06, relaxed": 4.2}, "range_in_decades": 2.7, "H's_rate_over_D's": 1.8}}, "notes": ["At the end, relaxing in HSE06 led to another structure, with a move of 0.5 Å, so that has no value."]}, {"hop": "from H on metal to a hydroxyl", "saddles_on_the_way": 1, "H_moves_Å": [2.43], "film's_change": {"furthest_move": "Ga by 0.95 Å", "move_over_0.5_Å": "1 Ga and 1 In", "bonds_broken": "1 Ga–O", "bonds_made": "1 Ga–O"}, "saddle": {"its_unstable_mode_moves_most": "H", "hydrogen": [{"nearest_O_Å": 1.472, "its_metals": "Ga at 1.66 Å (3 O)", "Bader_charge_e": 0.02}], "atoms_within_3.5_Å_of_the_moving_H_xyz": "H 0.00 0.00 0.00; O 0.32 -0.59 -1.31; Ga 0.98 1.16 0.66; O 2.59 0.54 -0.20; O -2.26 -1.31 0.56; In 2.22 -1.47 -0.88; Zn -2.65 0.53 0.96; O 0.68 2.78 -0.26; In -0.94 -2.29 -1.54; O -1.49 1.16 -2.61; In 0.34 0.36 -3.33; In -1.34 2.78 -1.41; O 1.99 1.70 2.24; O -2.45 2.45 0.39", "imaginary_wavenumber_cm⁻¹": 1190}, "end": {"hydrogen_is": "a hydroxyl", "hydrogen": [{"nearest_O_Å": 0.967, "next_O_Å": 2.46, "between_those_O_Å": 2.78, "nearest_O's_metals": "In at 2.18 Å (5 O), In at 2.27 Å (6 O), In at 2.30 Å (6 O)", "Bader_charge_e": 0.57}], "trapped_electrons": {"of_the_highest_filled_level": "Ga with 3 O has 26% (and gains 0.81 e), In with 4 O has 13% (and gains 0.39 e)", "closest_of_those_metals": "Ga–In at 2.59 Å, against 3.21 in the perfect film"}}, "end_over_the_start_eV": {"r²SCAN": 0.29, "HSE06": 0.34, "DD-PBE0": 0.37, "HISS": 0.59, "HSE06, relaxed": 0.32}, "barrier_eV": {"r²SCAN": 1.51, "HSE06": 1.63, "DD-PBE0": 1.67, "HISS": 1.92, "HSE06, relaxed": 1.63}, "barrier's_range_across_methods": {"eV": 0.41, "percent_of_their_mean": 25}, "zero-point_change_eV": -0.08, "rates": {"100 °C": {"prefactor_THz": 400.0, "log10_of_the_rate_per_second": {"r²SCAN": -5.7, "HSE06": -7.5, "DD-PBE0": -8.0, "HISS": -11.3, "HSE06, relaxed": -7.4}, "range_in_decades": 5.6, "H's_rate_over_D's": 3.1}, "250 °C": {"prefactor_THz": 150.0, "log10_of_the_rate_per_second": {"r²SCAN": -0.3, "HSE06": -1.6, "DD-PBE0": -2.0, "HISS": -4.3, "HSE06, relaxed": -1.5}, "range_in_decades": 4.0, "H's_rate_over_D's": 2.0}, "400 °C": {"prefactor_THz": 100.0, "log10_of_the_rate_per_second": {"r²SCAN": 2.7, "HSE06": 1.8, "DD-PBE0": 1.5, "HISS": -0.4, "HSE06, relaxed": 1.8}, "range_in_decades": 3.1, "H's_rate_over_D's": 1.7}}}, {"hop": "from H on metal to a hydroxyl", "saddles_on_the_way": 1, "H_moves_Å": [2.82], "film's_change": {"furthest_move": "Zn by 0.83 Å", "move_over_0.5_Å": "1 Zn and 1 In", "bonds_made": "1 Zn–O"}, "saddle": {"its_unstable_mode_moves_most": "H", "hydrogen": [{"nearest_O_Å": 1.406, "next_O_Å": 2.52, "between_those_O_Å": 3.08, "nearest_O's_metals": "Zn at 1.88 Å (3 O), In at 2.18 Å (4 O), In at 2.24 Å (6 O)", "its_metals": "Ga at 1.69 Å (3 O), In at 2.00 Å (4 O)", "Bader_charge_e": -0.06}], "atoms_within_3.5_Å_of_the_moving_H_xyz": "H 0.00 0.00 0.00; O 1.04 0.56 0.76; Ga -0.52 -0.45 -1.54; In -0.37 -0.73 1.82; O 1.34 -0.77 -2.00; Zn 0.49 2.36 0.93; O -0.75 1.29 -2.19; In 2.82 -0.11 -0.41; O 0.48 -2.49 2.16; O -2.10 -0.03 2.66", "imaginary_wavenumber_cm⁻¹": 1222}, "end": {"hydrogen_is": "a hydroxyl", "hydrogen": [{"nearest_O_Å": 0.974, "next_O_Å": 2.33, "between_those_O_Å": 3.27, "nearest_O's_metals": "Zn at 1.95 Å (5 O), In at 2.30 Å (6 O), In at 2.42 Å (3 O)", "Bader_charge_e": 0.56}], "trapped_electrons": {"in_a_bond_whose_level_is_mixed_with_r²SCAN's_highest_valence_state,_or_lies_under_it": "In with 3 O (and gains 0.53 e), Ga with 3 O (and gains 0.67 e)", "closest_of_those_metals": "In–Ga at 2.69 Å, against 3.21 in the perfect film"}}, "end_over_the_start_eV": {"r²SCAN": 0.2, "HSE06": 0.17, "DD-PBE0": 0.19, "HISS": 0.38, "HSE06, relaxed": 0.17}, "barrier_eV": {"r²SCAN": 1.6, "HSE06": 1.7, "DD-PBE0": 1.74, "HISS": 1.95, "HSE06, relaxed": 1.7}, "barrier's_range_across_methods": {"eV": 0.35, "percent_of_their_mean": 20}, "zero-point_change_eV": -0.07, "rates": {"100 °C": {"prefactor_THz": 170.0, "log10_of_the_rate_per_second": {"r²SCAN": -7.4, "HSE06": -8.8, "DD-PBE0": -9.2, "HISS": -12.2, "HSE06, relaxed": -8.8}, "range_in_decades": 4.8, "H's_rate_over_D's": 3.3}, "250 °C": {"prefactor_THz": 63.0, "log10_of_the_rate_per_second": {"r²SCAN": -1.6, "HSE06": -2.6, "DD-PBE0": -2.9, "HISS": -5.0, "HSE06, relaxed": -2.6}, "range_in_decades": 3.4, "H's_rate_over_D's": 2.0}, "400 °C": {"prefactor_THz": 44.0, "log10_of_the_rate_per_second": {"r²SCAN": 1.7, "HSE06": 0.9, "DD-PBE0": 0.6, "HISS": -1.0, "HSE06, relaxed": 0.9}, "range_in_decades": 2.6, "H's_rate_over_D's": 1.7}}}]}], "note_on_the_runs": "A run of rough relaxations has up to four, with the time of all and the steps of the longest.", "run_times": ["rough r²SCAN relaxations of a search, in our DFT code, 9 runs (171 atoms): 303 to 547 s each on 8 vCPUs (AMD EPYC).", "rough r²SCAN bands, with their saddles and descents, in our DFT code, 22 runs (171 atoms): 362 to 1,930 s each on 8 vCPUs (AMD EPYC, Intel Xeon).", "r²SCAN saddle search and single point, in our DFT code, 4 runs (171 atoms): 281 to 743 s each on 8 vCPUs (AMD EPYC).", "single points in HSE06, DD-PBE0, HISS, with the search for lower states, in our DFT code (171 atoms): 51 s on one H100.", "HSE06 saddle search and single point, in our DFT code, 3 runs (171 atoms): 29 to 36 s each on one H200.", "r²SCAN relaxation and single point, in our DFT code, 3 runs (171 atoms): 212 to 295 s each on 8 vCPUs (AMD EPYC).", "single points in HSE06, DD-PBE0, HISS, with the search for lower states, in our DFT code, 5 runs (171 atoms): 42 to 52 s each on one H200.", "HSE06 relaxation and single point, in our DFT code, 3 runs (171 atoms): 27 to 29 s each on one H200.", "the whole cell's rough r²SCAN force constants, by finite differences, in our DFT code, 4 runs (171 atoms): 202 to 211 s each on one H200."]}